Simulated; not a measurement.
{"property": "nucleation of a metal on a surface: a small cluster, flat against heaped", "metal": "Sn", "atoms": 4, "substrate": "bare θ-TaN(0001), ending in Ta", "series": ["Sn clusters on bare θ-TaN(0001), ending in Ta, by the number of atoms", "Clusters of 4 atoms on bare θ-TaN(0001), ending in Ta, by the metal", "Clusters of 4 Sn atoms, by the substrate"], "slab": "The slab was cut from the bulk crystal, with 7 atomic layers, and Ta outermost on both sides. The lowest 3 are held at the bulk's places. Its cell has 84 atoms. θ-TaN has the structure of WC, and isn't the usual hexagonal phase, ε. Barrier films are mostly cubic or amorphous.", "method": "Plane-wave PAW DFT, with a dipole correction, a 3×3 k-mesh and 0.15 eV of Gaussian smearing, from which the energies are extrapolated to none. PBEsol (cutoff 510 eV) chose the structures. r²SCAN+rVV10 (510 eV) and RPBE (510 eV) relaxed those again wherever they give a value, with no wider search. All are on r²SCAN+rVV10's lattice. In the DFT code each final energy had a search for lower electronic states with collinear spins, which doesn't try every magnetic order. There is no spin–orbit, zero-point or thermal term, and no vibrations were calculated. The free atom is in each method's lowest state, which needn't be the real atom's.", "search": "The learned potentials PET-MAD-S v1.6.0 and PET-OMat-S v1.0.0 (with D3) and a third one relaxed 450 random, grown and altered starts, and any that split or came within 4.3 Å of its periodic image was dropped. PBEsol at 450 eV on a 2×2 k-mesh shifted off Γ began to relax 18 of their low structures, and went on with 7, of which 3 had the full settings. A potential also chose some of the relaxations' steps, but every structure here ends on DFT's own forces (at most 0.06 eV/Å, or 0.08 in the other relaxed methods).", "definitions": "A cluster is heaped if an atom sits on top of others, or stands over 1.2 Å above one and clearly further from the slab, so an upright one counts. Any other is called flat, and can be tilted, puckered or even three-dimensional. Either may be a saddle. One under which a bond of the slab has parted counts apart, as reacted. Reactions, alloying and defects weren't searched for. But for their difference, the energies are of the lower of flat and heaped, and a positive binding is a gain.", "known_errors": "This method missed our own marks against measurements. In r²SCAN+rVV10, dimers' binding on metals had a median error of 47% (0.09 eV; always guessing the measured median gives 34%), too strong in 6 of 14, with the right sign in 10 of 11 changes over 0.1 eV. Lone atoms' binding, nearly all on metals, had a median error of 26% (0.53 eV; always guessing the measured median gives 15%), too strong in 21 of 26, with the right sign in 48 of 62 changes over 0.1 eV. Whether the flat cluster of six is the lower gave the observed wetting in 50 of 59 pairs, and wrongly said 'wets' in 9 and 'does not wet' in 0, while guessing that metals alone are wetted gets 50. No nitride, silica or passivated face was among these. A search of twice the effort from another seed, on 25 random pairs of this sort, ended over 0.1 eV lower for 8 of 129 structures and as much higher for 1 (by at most 1.2 eV, or 11% of that one's binding against free atoms). It found 6 forms that the first hadn't, and missed 3. With a denser mesh (and a metal one layer thicker) or a wider sheet, the binding per atom of 12 clusters of four against free atoms moved by at most 0.09 eV (2%). Heaped less flat moved by at most 0.11 eV (10% of its mean size), but for one case whose new search missed the lowest heap, by 2.0 eV.", "doubts": ["Some of these results are doubtful; see the notes after them."], "energies_eV": {"heaped less flat, for the whole cluster (positive if flat is lower)": {"PBEsol": 1.55, "r²SCAN+rVV10": 1.63, "RPBE": 1.38}, "binding per atom, against lone adatoms": {"PBEsol": 0.23, "r²SCAN+rVV10": 0.18, "RPBE": 0.13}, "binding of the last atom, against a lone adatom": {"PBEsol": 0.16, "r²SCAN+rVV10": 0.19, "RPBE": 0.03}, "binding per atom, against free atoms": {"PBEsol": 5.0, "r²SCAN+rVV10": 4.92, "RPBE": 4.1}, "binding against two clusters, of 2 and 2 atoms": {"PBEsol": 0.17, "r²SCAN+rVV10": 0.13, "RPBE": -0.05}}, "agreement_on_the_sign": {"heaped less flat, for the whole cluster (positive if flat is lower)": "all 3 methods agree", "binding per atom, against lone adatoms": "all 3 methods agree"}, "structures_in_PBEsol": {"surface_cell_ang": [[10.15, 0.0], [-5.07, 8.79]], "flat": {"shape": "planar", "raised_atoms": 0, "distances_between_neighbours_ang": [2.99, 3.01, 3.1, 3.4], "each_atom's_nearest_in_the_slab_ang": ["Ta 2.81, Ta 2.97, Ta 3.13", "Ta 2.90, Ta 2.96, Ta 3.01", "Ta 2.87, Ta 2.91, Ta 3.08", "Ta 2.80, Ta 2.91"], "heights_over_the_clean_slab's_highest_atom_but_H_ang": [2.41, 2.4, 2.4, 2.42], "largest_move_of_a_slab_atom_but_H_ang": 0.06, "bader_charge_e": -0.68, "atoms'_Hirshfeld_moments_muB": [0.0, 0.0, 0.0, 0.0], "moment_of_the_cell_muB": 0.0, "work_function_eV": 4.73, "binding_within_the_cluster_lifted_off_and_frozen_eV": 7.48, "binding_of_that_frozen_cluster_to_the_slab_eV": 12.52, "distance_to_its_periodic_image_ang": 4.7, "atoms_from_its_middle_ang": ["Sn 2.69 1.12 0.01", "Sn -0.08 2.31 -0.01", "Sn -0.12 -0.80 -0.01", "Sn -2.49 -2.63 0.01"], "nearest_slab_atoms_ang": ["Ta -3.60 -3.52 -2.40", "Ta 4.12 0.92 -2.41", "Ta -1.00 -2.07 -2.43", "Ta 1.53 2.38 -2.43", "Ta 1.54 -0.56 -2.38", "Ta -1.05 0.89 -2.42", "Ta -1.05 3.85 -2.41", "Ta -3.55 -0.56 -2.40"]}, "heaped": {"shape": "three-dimensional", "raised_atoms": 1, "distances_between_neighbours_ang": [2.91, 2.91, 2.91, 3.47, 3.47, 3.49], "each_atom's_nearest_in_the_slab_ang": ["Ta 2.74, Ta 3.00, Ta 3.00", "Ta 2.73, Ta 3.00, Ta 3.00", "Ta 4.76", "Ta 2.73, Ta 2.99, Ta 3.00"], "heights_over_the_clean_slab's_highest_atom_but_H_ang": [2.33, 2.33, 4.43, 2.33], "largest_move_of_a_slab_atom_but_H_ang": 0.05, "bader_charge_e": -0.7, "atoms'_Hirshfeld_moments_muB": [0.0, 0.0, 0.0, 0.0], "moment_of_the_cell_muB": 0.0, "work_function_eV": 4.33, "binding_within_the_cluster_lifted_off_and_frozen_eV": 8.35, "binding_of_that_frozen_cluster_to_the_slab_eV": 10.1, "distance_to_its_periodic_image_ang": 7.3, "atoms_from_its_middle_ang": ["Sn -1.00 -1.73 -0.53", "Sn -1.01 1.74 -0.53", "Sn 0.00 0.00 1.58", "Sn 2.01 -0.01 -0.53"], "nearest_slab_atoms_ang": ["Ta -1.72 2.98 -2.86", "Ta 3.44 0.00 -2.86", "Ta -1.72 -2.97 -2.86", "Ta 0.85 -1.47 -2.87", "Ta -1.70 0.00 -2.87", "Ta 0.85 1.48 -2.87"]}}, "lone_adatom": {"binding_against_the_free_atom_eV": {"PBEsol": 4.77, "r²SCAN+rVV10": 4.74, "RPBE": 3.97}, "in_PBEsol": {"each_atom's_nearest_in_the_slab_ang": ["Ta 2.88, Ta 2.88, Ta 2.89"], "heights_over_the_clean_slab's_highest_atom_but_H_ang": [2.32], "largest_move_of_a_slab_atom_but_H_ang": 0.03, "bader_charge_e": -0.2, "atoms'_Hirshfeld_moments_muB": [0.0], "moment_of_the_cell_muB": 0.0, "work_function_eV": 5.06}}, "free_atom's_unpaired_electrons": {"PBEsol": 2.0, "r²SCAN+rVV10": 2.0, "RPBE": 2.0}, "clean_slab_in_PBEsol": {"work_function_eV": 5.13}, "other_runs": "Those of the lone adatom, the clean slab and the other references are in this pair's record of two atoms, and each smaller cluster's in its own.", "notes_on_the_results": {"doubts": ["With 4 Sn a learned potential gave a lower structure that came too near its periodic image, such as an endless chain, so a larger cell may hold a lower and longer shape.", "The program questioned the state or energy of the flat cluster of 3 in r²SCAN+rVV10 (unconfirmed_state), the heaped cluster of 3 in PBEsol (density_in_vacuum), the heaped cluster of 3 in r²SCAN+rVV10 (unconfirmed_state), the free atom in PBEsol (fractionally_occupied_shell) and the clean slab in r²SCAN+rVV10 (lower_energy_magnetic_state, unconfirmed_state).", "The clean slab is magnetic in r²SCAN+rVV10, which may be an artefact, and the energies there include whatever of that magnetism the metal quenches."]}, "run_times": ["relaxations with a learned potential, and not DFT, 5 runs (88 atoms): 1 to 15 s each on one shared H100.", "search for a cluster's structures on the learned potential PET-MAD-S v1.6.0 (88 atoms): 406 s on 8 vCPUs (Intel Xeon).", "search for a cluster's structures on the learned potential PET-OMat-S v1.0.0 (88 atoms): 398 s on 8 vCPUs (AMD EPYC).", "PBEsol points of a first look at a cluster, in the DFT code, 7 runs (88 atoms): 80 to 200 s each on 8 vCPUs (AMD EPYC, AMD EPYC 9755, Intel Xeon).", "PBEsol points of a first look at a cluster (first steps chosen on PET-OMat-S v1.0.0, corrected to them), in the DFT code, 4 runs (88 atoms): 163 to 204 s each on 8 vCPUs (AMD EPYC 9755, Intel Xeon).", "PBEsol points of a first look at a cluster (first steps chosen on PET-MAD-S v1.6.0, corrected to them), in the DFT code, 7 runs (88 atoms): 90 to 304 s each on 8 vCPUs (AMD EPYC, AMD EPYC 9755, Intel Xeon).", "PBEsol points that relax a cluster (first steps chosen on PET-MAD-S v1.6.0, corrected to them), in the DFT code, 2 runs (88 atoms): 107 to 535 s each on 8 vCPUs (AMD EPYC, Intel Xeon).", "PBEsol points that relax a cluster, with the search for lower states (first steps chosen on PET-MAD-S v1.6.0, corrected to them), in the DFT code, 2 runs (88 atoms): 526 to 1,019 s each on 16 vCPUs (AMD EPYC, AMD EPYC 9755).", "PBEsol points that relax a cluster, with the search for lower states, in the DFT code (88 atoms): 1,005 s on 16 vCPUs (Intel Xeon).", "r²SCAN+rVV10 points that relax a cluster, with the search for lower states, in the DFT code (88 atoms): 3,045 s on 16 vCPUs (AMD EPYC).", "RPBE points that relax a cluster, with the search for lower states, in the DFT code (88 atoms): 1,439 s on 16 vCPUs (AMD EPYC 9755).", "PBEsol single points of a cluster lifted off its slab, with the search for lower states, in the DFT code, 2 runs (4 atoms): 79 to 110 s each on 8 vCPUs (AMD EPYC 9755).", "r²SCAN+rVV10 points that relax a cluster, with the search for lower states (first steps chosen on PET-MAD-S v1.6.0, corrected to them), in the DFT code (88 atoms): 2,996 s on 16 vCPUs (AMD EPYC).", "RPBE points that relax a cluster, with the search for lower states (first steps chosen on PET-MAD-S v1.6.0, corrected to them), in the DFT code (88 atoms): 1,071 s on 16 vCPUs (AMD EPYC)."]}